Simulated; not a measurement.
{"material": "P4₂/nmc HfO₂(101) on R-3m RbHoO₂(0001)", "family": "junctions of semiconductors and insulators", "design": {"substrate": "RbHoO2", "film": "HfO2 P4_2/nmc", "fit": 1}, "method": "One abrupt interface between two stoichiometric slabs in vacuum, at 0 K, with the film strained to the substrate. Indices are on the axes of each space group's standard setting. Each crystal was relaxed beforehand in r²SCAN+rVV10 in VASP. The learned potential PET-MAD ranked its faces and endings, and with D3 chose the arrangement, and but for magnetic metals and some other magnets set the film's thinning and inner displacements and each slab's far face, which DFT holds as they are. r²SCAN+rVV10 in our DFT code (PAW, 480 eV, dipole correction) relaxed up to 6 Å on each side of the interface, and the same atoms of each slab alone, for up to three pairs of endings. The values are those of the pair with the highest work of separation less the cost of its two cuts, which is the potential's less what the bare slabs gain in DFT. Band edges are those of the unstrained bulk crystals in HSE06, plus any spin–orbit shift from r²SCAN in VASP, lined up by the atoms' potentials in each slab's middle, and followed to the interface along any field there.", "check_against_measurements": {"summary": "The valence offsets were compared with published measurements on 103 pairs, whatever face was measured, and the conduction offsets on 40, many of them derived from measured gaps. They were 0.91 and 0.93 eV off (root mean square). Half of the valence offsets were within 0.38 eV, but 19 missed by over 1 eV, and the worst by 3.9 eV. Sorted afterwards, those with a face that is said to be made neutral by a partly filled plane, or with a warning of a field, did no better than predicting no change, and those with a gap of over 6 eV were about 1.2 eV off. The work and the dipole are unchecked. About a fifth of the library was added after this comparison: most of its magnets, ordered alloys and semimetals, every crystal of over 24 atoms, and those with Pr, Nd or a noble gas.", "properties": {"valence offset": {"bar": "missed, with a mean error in a change of 0.92 eV, against a bar of 0.35 and 1.76 for predicting no change", "least_change_taken_as_resolved": "0.95 eV"}, "conduction offset": {"bar": "missed, with a mean error in a change of 0.70 eV, against a bar of 0.35 and 1.42 for predicting no change", "least_change_taken_as_resolved": "0.95 eV"}}}, "known_limit": "Where our DFT code holds a lanthanide's 4f shell in the core, it uses pslibrary's PAW files with an added f projector. That projector was set by agreement with VASP, so a repeat in VASP isn't wholly independent.", "warnings": ["The 4f electrons of Ho are held in the core, as for a trivalent atom, by pslibrary's PAW files with an added f projector that was set by agreement with VASP.", "Nothing tests how far the two crystals would react in time, or whether this interface could be grown. Other faces, endings or oxygen contents can give very different values."], "caution": "Some of these results are doubtful; see the notes after them.", "substrate": {"formula": "RbHoO2", "space_group": "R-3m", "lattice_lengths_A": [3.446, 3.446, 19.424], "face": "(0001)", "cells_in_the_ending": 2, "outer_planes_before_relaxing": "Rb, O₂ at 2.1 Å", "on_the_relaxed_bare_face": "each element's outermost atom lies at a depth of 0.0 Å for Rb, 1.8 Å for O and 2.9 Å for Ho", "hse06_gap_eV": 5.06, "r2scan_rvv10_gap_without_spin_orbit_coupling_eV": 4.07, "spin_orbit_coupling_included": true, "bare_ionisation_energy_eV": 2.21, "bare_electron_affinity_eV": -2.85}, "film": {"formula": "HfO2", "space_group": "P4_2/nmc", "lattice_lengths_A": [3.564, 3.564, 5.152], "face": "(101)", "cells_in_the_ending": 1, "outer_planes_before_relaxing": "O₂, Hf₂ at 0.9 Å, O₂ at 1.6 Å, O₂ at 3.1 Å", "on_the_relaxed_bare_face": "each element's outermost atom lies at a depth of 0.0 Å for O and 0.8 Å for Hf", "note": "The lattice lengths are the unstrained crystal's, and the bare levels the strained film's.", "hse06_gap_eV": 6.3, "r2scan_rvv10_gap_without_spin_orbit_coupling_eV": 5.16, "spin_orbit_coupling_included": true, "bare_ionisation_energy_eV": 8.1, "bare_electron_affinity_eV": 1.8}, "fit": "1 cell of HfO₂(101) on 2 of RbHoO₂(0001), with [010] along [11-20], in 20.6 Å² and 66 atoms; the film is strained by −3.3% and −4.7% in the plane and +8.6% along its normal", "values": {"valence_offset_eV": -4.79, "conduction_offset_eV": -3.55, "work_of_separation_J_per_m2": 0.34, "shortest_distance_across_A": 3.24, "interface_dipole_eV": 1.09, "alignment": "staggered (type II), with the lower conduction edge in HfO₂ and the higher valence edge in RbHoO₂"}, "standard_errors": {}, "definitions": {"valence_offset_eV": "The film's valence edge less the substrate's.", "conduction_offset_eV": "The film's conduction edge less the substrate's.", "work_of_separation_J_per_m2": "The energy to part the interface into two relaxed slabs, with the film still strained.", "shortest_distance_across_A": "The shortest distance between an atom of the substrate and one of the film.", "interface_dipole_eV": "How far joining raises the film's levels against the substrate's, from where a common vacuum level puts them."}, "search": ["the learned potential PET-MAD, with D3's dispersion, relaxed 32 placings, and has a work of separation of 0.69 J/m² for this one", "RbHoO₂(0001) is made neutral by a partly filled outer plane, and ends, before relaxing and in 2 cells of its face, in Rb, O₂ at 2.1 Å", "HfO₂ ends, before relaxing and in one cell of its face, in O₂, Hf₂ at 0.9 Å, O₂ at 1.6 Å, O₂ at 3.1 Å", "the potential has no spin, and was given Y in place of Ho"], "other_endings": [], "bonding": "shortest distance across 3.24 Å (O–Rb, the film's atom first); contacts within 1.17 times their covalent radii and 0.7 Å of both atoms' shortest: O–Rb 14.6 per nm² at 3.24–3.31 Å", "structure": {"cell_A": [[-1.723, 2.984, 0.0], [-5.168, -2.984, 0.0], [0.0, 0.0, 56.0]], "symbols": "Rb O O Ho Ho O O Rb Rb O O Ho Ho O O Rb Rb O O Ho Ho O O Rb O O Hf Hf O O O O Hf Hf O O O O Hf Hf O O O O Hf Hf O O O O Hf Hf O O O O Hf Hf O O O O Hf Hf O O", "substrate_atoms": 24, "positions_from_the_learned_potential_A": [[-3.57, -0.08, 6.6], [-5.13, -0.97, 8.55], [-1.79, -1.03, 8.44], [-1.72, 1.0, 9.54], [-3.46, -2.0, 9.69], [-3.43, 0.02, 10.82], [-0.04, -0.02, 10.76], [-1.72, -0.99, 12.87], [-5.17, -0.99, 12.87], [-3.45, -1.99, 14.96], [-1.72, 0.99, 14.96], [-5.17, -2.98, 16.1], [-3.45, 0.0, 16.1], [-1.72, -0.99, 17.24], [-5.17, -0.99, 17.24], [-1.72, 0.99, 19.34], [-3.45, -1.99, 19.34], [-3.47, -0.0, 21.3], [-5.14, -2.96, 21.35], [-5.18, -1.0, 22.62], [-1.71, -0.98, 22.49], [-1.77, 0.98, 23.59], [-3.39, -1.95, 23.67], [-3.36, 0.07, 25.63], [-2.59, 0.51, 49.4], [-4.61, -2.65, 49.13], [-2.74, -1.56, 48.62], [-1.01, 1.42, 48.28], [-4.31, -0.48, 47.81], [-1.27, -0.72, 47.45], [-0.92, 1.47, 46.17], [-3.07, -1.76, 45.72], [-1.21, -0.68, 45.38], [-4.59, -0.65, 44.95], [-2.71, 0.44, 44.58], [-4.88, -2.8, 44.18], [-4.54, -0.62, 42.87], [-1.48, -0.84, 42.53], [-4.79, -2.75, 42.1], [-2.99, 0.28, 41.75], [-1.14, 1.35, 41.32], [-3.24, -1.85, 40.97], [-2.87, 0.35, 39.69], [-4.98, -2.85, 39.35], [-3.12, -1.78, 38.92], [-1.32, 1.25, 38.56], [-4.63, -0.67, 38.14], [-1.57, -0.89, 37.79], [-1.19, 1.31, 36.51], [-3.3, -1.89, 36.16], [-1.45, -0.82, 35.74], [-4.81, -0.77, 35.38], [-2.96, 0.3, 34.96], [-5.07, -2.91, 34.61], [-4.76, -0.74, 33.28], [-1.64, -0.94, 32.93], [-4.98, -2.86, 32.54], [-3.21, 0.14, 32.19], [-1.33, 1.23, 31.61], [-3.44, -1.97, 31.4], [-3.16, 0.18, 30.12], [-5.11, -2.94, 29.79], [-3.3, -1.89, 29.29], [-1.56, 1.1, 29.21], [-4.88, -0.82, 28.39], [-1.7, -0.96, 28.25]], "relaxed_positions_A": [[-3.57, -0.08, 6.6], [-5.13, -0.97, 8.55], [-1.79, -1.03, 8.44], [-1.72, 1.0, 9.54], [-3.46, -2.0, 9.69], [-3.43, 0.02, 10.82], [-0.04, -0.02, 10.76], [-1.72, -0.99, 12.87], [-5.17, -0.99, 12.87], [-3.45, -1.99, 14.96], [-1.72, 0.99, 14.96], [-5.17, -2.98, 16.1], [-3.45, 0.0, 16.1], [-1.72, -0.99, 17.24], [-5.17, -0.99, 17.24], [-1.72, 0.99, 19.34], [-3.45, -1.99, 19.34], [-3.49, -0.03, 21.41], [-5.17, -2.98, 21.45], [-5.22, -1.02, 22.64], [-1.74, -1.0, 22.52], [-1.8, 0.95, 23.65], [-3.42, -1.97, 23.72], [-3.42, 0.02, 25.55], [-2.49, 0.56, 49.46], [-4.51, -2.59, 49.2], [-2.64, -1.51, 48.68], [-0.91, 1.47, 48.34], [-4.21, -0.43, 47.88], [-1.17, -0.66, 47.51], [-0.82, 1.53, 46.24], [-2.97, -1.7, 45.79], [-1.1, -0.62, 45.45], [-4.49, -0.59, 45.02], [-2.61, 0.49, 44.64], [-4.78, -2.75, 44.25], [-4.43, -0.56, 42.94], [-1.38, -0.78, 42.59], [-4.69, -2.7, 42.17], [-2.89, 0.33, 41.81], [-1.03, 1.4, 41.39], [-3.14, -1.8, 41.04], [-2.76, 0.4, 39.76], [-4.87, -2.8, 39.41], [-3.02, -1.73, 38.98], [-1.21, 1.3, 38.63], [-4.53, -0.62, 38.2], [-1.47, -0.83, 37.86], [-1.09, 1.37, 36.57], [-3.2, -1.83, 36.23], [-1.34, -0.77, 35.8], [-4.71, -0.72, 35.45], [-2.86, 0.35, 35.02], [-4.96, -2.85, 34.67], [-4.62, -0.66, 33.36], [-1.61, -0.92, 32.97], [-4.91, -2.82, 32.6], [-3.12, 0.2, 32.17], [-1.25, 1.28, 31.81], [-3.41, -1.96, 31.38], [-3.04, 0.24, 30.09], [-5.17, -2.98, 29.71], [-3.31, -1.9, 29.29], [-1.57, 1.09, 28.91], [-4.86, -0.81, 28.41], [-1.74, -1.0, 28.13]], "largest_force_eV_per_A": 0.02}, "notes_on_the_results": {"warnings": ["Alone, the slab of RbHoO₂ has states deep in its gap, as a face that isn't fully reconstructed does. Its bare levels, the dipole and the work may therefore be far from a real surface's, and so may the line-up where the crystals hardly bond."]}, "run_times": ["structure search with the learned potential PET-MAD and D3 (66 atoms): 175 s on 16 vCPUs (AMD EPYC).", "r²SCAN+rVV10 potentials and edges of a bulk crystal in our DFT code, 2 runs (4 to 6 atoms): 4 to 5 s each on 16 vCPUs (AMD EPYC).", "HSE06 band edges of a bulk crystal in our DFT code (4 atoms): 18 s on 16 vCPUs (AMD EPYC).", "HSE06 band edges of a bulk crystal in our DFT code (6 atoms): 7 s on 16 vCPUs (AMD EPYC).", "r²SCAN+rVV10 relaxation of a slab in our DFT code, 3 runs (24 to 66 atoms): 56 to 611 s each on 16 vCPUs (Intel Xeon).", "r²SCAN+rVV10 single point of a slab in our DFT code, 3 runs (24 to 66 atoms): 22 to 114 s each on 16 vCPUs (Intel Xeon)."]}